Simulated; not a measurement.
{"formula": "Cm(OH)2Cl", "space_group": "P2_1/m", "property": "magnetic ordering temperature, exchange couplings and magnons", "method": {"name": "r²SCAN fit to collinear orders' energies, with a classical Monte Carlo", "program": "The DFT code and UppASD 6.0.2", "known_error": "Our tests had too few crystals with such spins to give its error."}, "notes": ["These values belong to the calculated collinear order, which may well not be the real one, and another order would have others.", "The couplings are from the energies of collinear orders, with the relaxed crystal held. 17 runs were made, in cells of up to 24 atoms. The k-meshes have 30 to 60 points.", "The Curie–Weiss temperature is much rougher than an ordering temperature, and can have the wrong sign where couplings compete.", "With the same couplings, quantum spins S would have mean-field and Curie–Weiss temperatures (S + 1)/S times as large as these classical ones.", "The remaining notes are on the crystal's structure and ground state.", "Nearly all the compounds of Cm from which the hull is built are copies of like elements' compounds, so a missing competing phase is likelier than usual.", "The gap in r²SCAN is typically 20 to 30% too narrow, by our tests.", "With spin–orbit coupling a gap in r²SCAN is usually too narrow, so it needn't be nearer the real one than the gap without.", "r²SCAN can choose the wrong magnetic order, or give one to a crystal that really has none."], "caution": "Some of these results are doubtful; see the notes after them.", "structure": {"cell": {"a": 6.196, "b": 3.852, "c": 6.813, "beta": 112.82}, "sites": [["Cm", "2e", 0.1894, 0.25, 0.3655], ["O", "2e", 0.0752, 0.25, 0.6643], ["O", "2e", 0.6019, 0.25, 0.4192], ["H", "2e", 0.2002, 0.25, 0.8038], ["H", "2e", 0.6153, 0.25, 0.2827], ["Cl", "2e", 0.7464, 0.25, 0.941]], "relaxed_in": "r²SCAN", "starting_structure": "a guess, made by putting other elements into another crystal's structure, with its cell estimated from like compounds, by learned potentials and a fit to DFT's volumes"}, "values": {"neel_temperature_K": null}, "ground_state": {"method": "r²SCAN", "program": "dft", "energy_above_hull_meV_per_atom": 0, "magnetic_order": "antiferromagnetic"}, "notes_on_the_results": {"notes": ["Because of the f moments of Cm, none of the figures below is given as a value.", "They are fitted to E = −Σ J e·e over pairs of unit vectors, so a positive J favours parallel spins. There are 7 couplings, out to 7.2 Å, which take in those of longer bonds. Of the couplings, 3 are too small to tell from none, and taken as none. The fit has no separate term for 2 bonds within that reach, the shortest at 6.75 Å, so their couplings are either missing or taken in by others. The model lacks a coupling between spins two steps apart along a row of neighbours, at 7.7 Å, which no order in a merely doubled cell can show. The fit misses the energies by 0.02 meV per spin, where those energies span 4.8 meV per spin. The spins are Cm 7.0 μB, by the orders' net moments. Spin–orbit coupling is left out, and the functional describes the f moments of Cm badly, so what follows may be far from the truth.", "The chief couplings in meV, each with the first atom's number of such neighbours and how their spins lie: Cm–Cm −1.63 (2 at 3.85 Å, opposed), −1.14 (2 at 3.99 Å, half opposed), −0.23 (2 at 4.05 Å, half opposed), +0.16 (2 at 5.00 Å, half opposed).", "All of one atom's couplings add up to: Cm +3.27 meV. In such a sum each counts as positive where it favours this order. In the model, parallel spins lie 4.5 meV per spin above this order, with the structure held.", "Cooled in UppASD, the model ends in a spiral or canted state, 0.18 meV per spin below this order. That gain is 9.9% of the cooled state's energy. In that state the Cm–Cm pairs at 3.99 Å that are parallel in this order have a mean cosine of −0.23, and the Cm–Cm pairs at 3.99 Å that are opposed in this order have a mean cosine of −0.22.", "In a classical Monte Carlo (UppASD) the cooled state orders at 3.5 K, against 14 K in mean field. That state isn't the collinear order that was calculated. The Curie–Weiss temperature is −22 K for these classical spins."]}, "run_times": {"this_property": ["r²SCAN single point, 13 runs (24 atoms, spin-polarised): from 10 s to 22 s (both of those: 36 k-points) on 16 vCPUs, summing to 3.0 min.", "r²SCAN single point, 4 runs (spin-polarised): from 29 s (12 atoms, 60 k-points) to 59 s (24 atoms, 32 k-points) on 4 vCPUs (Intel Xeon), summing to 3.0 min.", "UppASD, classical Heisenberg Monte Carlo temperature scan with the model's ground state (4 spins and 16 couplings per cell, supercells of some thousands of spins): 50 s on 16 vCPUs (AMD EPYC).", "Together these used 74 vCPU-minutes."]}}